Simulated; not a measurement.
{"formula": "Cs2Th(PO4)2", "space_group": "I4_1/amd", "property": "effective masses", "method": {"name": "r²SCAN without spin–orbit coupling or phonons, as the bare bands' conductivity masses, averaged over each edge's carriers at 300 K", "program": "The DFT code and BoltzTraP2 26.3.1", "known_error": "We have no test on the bands of thorium, whose masses depend strongly on the functional."}, "notes": ["A carrier's mass is the harmonic mean over directions.", "The distance to the next band is the least at one k-point, among the states within 0.1 eV of the edge.", "In reality an actinide's 5f bands are much changed by spin–orbit coupling and by correlation, which are left out, so the figures for any edge that is made of them are only a rough guide.", "Coordinates of k are in the reciprocal axes of the conventional cell.", "The remaining notes are on the crystal's structure and ground state.", "The gap in r²SCAN is typically 20 to 30% too narrow, by our tests."], "values": {"electron_mass_mₑ": 0.63, "electron_masses_by_direction_mₑ": {"in the ab plane": 0.82, "along c": 0.43}, "electron_density_of_states_mass_mₑ": 0.66, "effective_density_of_conduction_states_at_300_K_per_cm3": 1.3e+19, "conduction_bottom_at": "Γ", "distance_to_the_next_conduction_band_eV": 1.11, "hole_mass_mₑ": 2.7, "hole_masses_by_direction_mₑ": {"in the ab plane": 1.9, "along c": 15}, "hole_density_of_states_mass_mₑ": 7.7, "effective_density_of_valence_states_at_300_K_per_cm3": 5.4e+20, "valence_top_at": "zone-boundary point k = (0.5, 0, 0.5)", "distance_to_the_next_valence_band_eV": 0.0}, "structure": {"origin_choice": 2, "cell": {"a": 7.22, "c": 17.613}, "sites": [["Cs", "8c", 0, 0, 0], ["Th", "4b", 0, 0.25, 0.375], ["P", "8e", 0, 0.25, 0.197], ["O", "16h", 0, 0.0769, 0.6044], ["O", "16h", 0, 0.0818, 0.251]], "relaxed_in": "r²SCAN", "starting_structure": "a guess, made by putting other elements into another crystal's structure, and relaxing or resizing it with learned potentials"}, "ground_state": {"method": "r²SCAN", "program": "dft", "energy_above_hull_meV_per_atom": 0, "magnetic_order": "none"}, "run_times": {"this_property": ["r²SCAN single point with band energies, 6 runs (26 atoms, 32 k-points): from 12 s (bands at 27 k-points) to 83 s (bands at 320 k-points) on 16 vCPUs (Intel Xeon), summing to 4.7 min.", "BoltzTraP2, band interpolation and Boltzmann transport (26 atoms, 8 bands, 371 irreducible k-points): 9 s on 4 vCPUs (AMD EPYC).", "Together these used 76 vCPU-minutes."]}}